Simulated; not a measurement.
{"series": "Ordered monolayers: R–PO(OH)₂ → RPO₃H* + ½ H₂; bare TiN(100); 3.74 molecules per nm²", "what_changes": "the tail", "about": "These values are gathered from the members' own records, and the series may have further members that aren't given here. A pair of members is compared in the methods that have both. The methods disagree on it if two put it in opposite orders, each by more than any stated margin, and it's otherwise too close to tell if one is within that margin. Signs are counted likewise. A percentage is null where the mean size is within the margin. Agreement between methods doesn't show that they're right.", "quantities": [{"quantity": "the energy of the equation, per molecule, in eV", "methods_and_checks": ["Plane-wave PAW DFT in VASP 6.6.1, at 0 K with no vibrations. rev-vdW-DF2 relaxed the structures, and r²SCAN+rVV10, optB88-vdW and BEEF-vdW are single points on those. These calculations missed our marks against measured monolayers, as their changes of work function are off by 69 to 87%, mostly too negative, and their energies are unchecked. A second, harder search of 55 random layers found a packing over 0.1 eV lower for 3 of them, by up to 0.3 eV (16%). It moved their changes of work function, which depend strongly on the packing, by about 0.14 eV (12%) on average, and by up to 1.6 eV."], "members": [{"member": "R = ethyl", "rev-vdW-DF2": -3.15, "r²SCAN+rVV10": -3.5, "optB88-vdW": -3.41, "BEEF-vdW": -2.72}, {"member": "R = butyl", "rev-vdW-DF2": -3.29, "r²SCAN+rVV10": -3.64, "optB88-vdW": -3.62, "BEEF-vdW": -2.78}, {"member": "R = 1H,1H,2H,2H-perfluorohexyl", "rev-vdW-DF2": -3.5, "r²SCAN+rVV10": -3.93, "optB88-vdW": -3.97, "BEEF-vdW": -3.22}, {"member": "R = pentafluorophenyl", "rev-vdW-DF2": -3.43, "r²SCAN+rVV10": -3.89, "optB88-vdW": -3.86, "BEEF-vdW": -2.89}, {"member": "R = phenyl", "rev-vdW-DF2": -3.38, "r²SCAN+rVV10": -3.73, "optB88-vdW": -3.71, "BEEF-vdW": -2.92}, {"member": "R = benzyl", "rev-vdW-DF2": -3.46, "r²SCAN+rVV10": -3.82, "optB88-vdW": -3.82, "BEEF-vdW": -2.93}, {"member": "R = octyl", "rev-vdW-DF2": -3.63, "r²SCAN+rVV10": -3.99, "optB88-vdW": -4.1, "BEEF-vdW": -3.07}, {"member": "R = 1H,1H,2H,2H-perfluorodecyl", "rev-vdW-DF2": -3.57, "r²SCAN+rVV10": -4.02, "optB88-vdW": -4.25, "BEEF-vdW": -3.41}, {"member": "R = 11-aminoundecyl", "rev-vdW-DF2": -4.0, "r²SCAN+rVV10": -4.37, "optB88-vdW": -4.6, "BEEF-vdW": -3.36}, {"member": "R = 11-hydroxyundecyl", "rev-vdW-DF2": -3.98, "r²SCAN+rVV10": -4.36, "optB88-vdW": -4.58, "BEEF-vdW": -3.35}, {"member": "R = undec-10-enyl", "rev-vdW-DF2": -3.87, "r²SCAN+rVV10": -4.24, "optB88-vdW": -4.44, "BEEF-vdW": -3.27}, {"member": "R = undecyl", "rev-vdW-DF2": -3.88, "r²SCAN+rVV10": -4.23, "optB88-vdW": -4.45, "BEEF-vdW": -3.27}, {"member": "R = 12,12,12-trifluorododecyl", "rev-vdW-DF2": -3.93, "r²SCAN+rVV10": -4.33, "optB88-vdW": -4.58, "BEEF-vdW": -3.3}, {"member": "R = biphenyl-4-yl", "rev-vdW-DF2": -3.72, "r²SCAN+rVV10": -4.09, "optB88-vdW": -4.19, "BEEF-vdW": -3.18}, {"member": "R = dodecyl", "rev-vdW-DF2": -3.9, "r²SCAN+rVV10": -4.32, "optB88-vdW": -4.53, "BEEF-vdW": -3.12}, {"member": "R = octadecyl", "rev-vdW-DF2": -4.46, "r²SCAN+rVV10": -4.81, "optB88-vdW": -5.27, "BEEF-vdW": -3.83}], "agreement": {"margin": 0.1, "all methods": {"on_each_member's_sign": {"agree": 16, "disagree": 0}, "on_each_pair's_order": {"agree": 77, "disagree": 6, "too_close_to_tell": 37}}, "r²SCAN+rVV10 against rev-vdW-DF2": {"on_each_member's_sign": {"agree": 16, "disagree": 0}, "on_each_pair's_order": {"agree": 96, "disagree": 0, "too_close_to_tell": 24}, "mean_difference": -0.383, "mean_absolute_difference_as_percent_of_the_mean_size": 10.3, "mean_absolute_difference_in_changes_between_members_as_percent_of_their_mean_size": 10.8}, "optB88-vdW against rev-vdW-DF2": {"on_each_member's_sign": {"agree": 16, "disagree": 0}, "on_each_pair's_order": {"agree": 98, "disagree": 0, "too_close_to_tell": 22}, "mean_difference": -0.514, "mean_absolute_difference_as_percent_of_the_mean_size": 13.9, "mean_absolute_difference_in_changes_between_members_as_percent_of_their_mean_size": 45.7}, "BEEF-vdW against rev-vdW-DF2": {"on_each_member's_sign": {"agree": 16, "disagree": 0}, "on_each_pair's_order": {"agree": 78, "disagree": 6, "too_close_to_tell": 36}, "mean_difference": 0.533, "mean_absolute_difference_as_percent_of_the_mean_size": 14.4, "mean_absolute_difference_in_changes_between_members_as_percent_of_their_mean_size": 41.7}}}, {"quantity": "the change of work function, in eV", "methods_and_checks": ["Plane-wave PAW DFT in VASP 6.6.1, at 0 K with no vibrations. rev-vdW-DF2 relaxed the structures, and r²SCAN+rVV10, optB88-vdW and BEEF-vdW are single points on those. These calculations missed our marks against measured monolayers, as their changes of work function are off by 69 to 87%, mostly too negative, and their energies are unchecked. A second, harder search of 55 random layers found a packing over 0.1 eV lower for 3 of them, by up to 0.3 eV (16%). It moved their changes of work function, which depend strongly on the packing, by about 0.14 eV (12%) on average, and by up to 1.6 eV."], "members": [{"member": "R = ethyl", "rev-vdW-DF2": 0.34, "r²SCAN+rVV10": 0.49, "optB88-vdW": 0.38, "BEEF-vdW": 0.49}, {"member": "R = butyl", "rev-vdW-DF2": 0.42, "r²SCAN+rVV10": 0.56, "optB88-vdW": 0.45, "BEEF-vdW": 0.53}, {"member": "R = 1H,1H,2H,2H-perfluorohexyl", "rev-vdW-DF2": 2.15, "r²SCAN+rVV10": 2.31, "optB88-vdW": 2.2, "BEEF-vdW": 2.3}, {"member": "R = pentafluorophenyl", "rev-vdW-DF2": 1.73, "r²SCAN+rVV10": 1.84, "optB88-vdW": 1.78, "BEEF-vdW": 1.88}, {"member": "R = phenyl", "rev-vdW-DF2": 0.17, "r²SCAN+rVV10": 0.3, "optB88-vdW": 0.2, "BEEF-vdW": 0.3}, {"member": "R = benzyl", "rev-vdW-DF2": 0.53, "r²SCAN+rVV10": 0.68, "optB88-vdW": 0.57, "BEEF-vdW": 0.66}, {"member": "R = octyl", "rev-vdW-DF2": 0.39, "r²SCAN+rVV10": 0.53, "optB88-vdW": 0.44, "BEEF-vdW": 0.52}, {"member": "R = 1H,1H,2H,2H-perfluorodecyl", "rev-vdW-DF2": 1.65, "r²SCAN+rVV10": 1.81, "optB88-vdW": 1.7, "BEEF-vdW": 1.83}, {"member": "R = 11-aminoundecyl", "rev-vdW-DF2": -0.19, "r²SCAN+rVV10": -0.06, "optB88-vdW": -0.14, "BEEF-vdW": -0.04}, {"member": "R = 11-hydroxyundecyl", "rev-vdW-DF2": 1.04, "r²SCAN+rVV10": 1.18, "optB88-vdW": 1.09, "BEEF-vdW": 1.17}, {"member": "R = undec-10-enyl", "rev-vdW-DF2": 0.67, "r²SCAN+rVV10": 0.82, "optB88-vdW": 0.72, "BEEF-vdW": 0.79}, {"member": "R = undecyl", "rev-vdW-DF2": 0.51, "r²SCAN+rVV10": 0.64, "optB88-vdW": 0.56, "BEEF-vdW": 0.64}, {"member": "R = 12,12,12-trifluorododecyl", "rev-vdW-DF2": 1.21, "r²SCAN+rVV10": 1.36, "optB88-vdW": 1.27, "BEEF-vdW": 1.35}, {"member": "R = biphenyl-4-yl", "rev-vdW-DF2": 0.16, "r²SCAN+rVV10": 0.29, "optB88-vdW": 0.19, "BEEF-vdW": 0.28}, {"member": "R = dodecyl", "rev-vdW-DF2": 0.46, "r²SCAN+rVV10": 0.6, "optB88-vdW": 0.51, "BEEF-vdW": 0.59}, {"member": "R = octadecyl", "rev-vdW-DF2": 0.38, "r²SCAN+rVV10": 0.51, "optB88-vdW": 0.41, "BEEF-vdW": 0.5}], "agreement": {"margin": 0.3, "all methods": {"on_each_member's_sign": {"agree": 13, "disagree": 0, "too_close_to_tell": 3}, "on_each_pair's_order": {"agree": 79, "disagree": 0, "too_close_to_tell": 41}}, "r²SCAN+rVV10 against rev-vdW-DF2": {"on_each_member's_sign": {"agree": 13, "disagree": 0, "too_close_to_tell": 3}, "on_each_pair's_order": {"agree": 80, "disagree": 0, "too_close_to_tell": 40}, "mean_difference": 0.14, "mean_absolute_difference_as_percent_of_the_mean_size": 18.7, "mean_absolute_difference_in_changes_between_members_as_percent_of_their_mean_size": 2.1}, "optB88-vdW against rev-vdW-DF2": {"on_each_member's_sign": {"agree": 13, "disagree": 0, "too_close_to_tell": 3}, "on_each_pair's_order": {"agree": 80, "disagree": 0, "too_close_to_tell": 40}, "mean_difference": 0.0444, "mean_absolute_difference_as_percent_of_the_mean_size": 5.9, "mean_absolute_difference_in_changes_between_members_as_percent_of_their_mean_size": 1.4}, "BEEF-vdW against rev-vdW-DF2": {"on_each_member's_sign": {"agree": 13, "disagree": 0, "too_close_to_tell": 3}, "on_each_pair's_order": {"agree": 79, "disagree": 0, "too_close_to_tell": 41}, "mean_difference": 0.136, "mean_absolute_difference_as_percent_of_the_mean_size": 18.1, "mean_absolute_difference_in_changes_between_members_as_percent_of_their_mean_size": 2.6}}}]}